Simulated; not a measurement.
{"material": "P6/mmm SrAg₅(0001) on I4/mmm Ba₂SnO₄(001)", "family": "metals on semiconductors and insulators", "design": {"substrate": "Ba2SnO4", "film": "SrAg5", "fit": 1}, "method": "One abrupt interface between two stoichiometric slabs in vacuum, at 0 K, with the film strained to the substrate. Indices are on the axes of each space group's standard setting. Each crystal was relaxed beforehand in r²SCAN+rVV10 in VASP. The learned potential PET-MAD ranked its faces and endings, and with D3 chose the arrangement, and but for magnetic metals and some other magnets set the film's thinning and inner displacements and each slab's far face, which DFT holds as they are. r²SCAN+rVV10 in our DFT code (PAW, 480 eV, dipole correction) relaxed up to 6 Å on each side of the interface, and the same atoms of each slab alone, for up to three pairs of endings. The values are those of the pair with the highest work of separation less the cost of its two cuts, which is the potential's less what the bare slabs gain in DFT. Band edges are those of the unstrained bulk crystals in HSE06, plus any spin–orbit shift from r²SCAN in VASP, lined up by the atoms' potentials in each slab's middle, and followed to the interface along any field there.", "check_against_measurements": {"summary": "The barriers were compared with published measurements on 249 pairs, whatever face was measured and with a pair's two barriers related by its measured gap, and were 0.45 eV off for electrons and 0.53 for holes (root mean square), with the largest misses on wide gaps. Their differences between two substrates under one metal beat predicting none, though for electrons only narrowly without the gaps of over 5 eV, but those between two metals on one substrate didn't: they were 0.44 eV off against 0.38, though 70% of those measured at 0.2 eV or more had the right sign. The works were compared with those of 62 pairs, mostly from liquid drops on ceramics or glass and then raised by 28% (the median by which the solid metals' calculated surface energies exceed their liquids' measured surface tensions), and were 0.76 J/m² too high on average, most of all on nitrides, SiC and diamond, and their differences were worse than predicting none (1.04 against 0.54 J/m²). The dipole is unchecked. Where two metals' barriers were calculated to differ by 0.65 eV or more, the measured difference was typically a third of that, so a ranking of metals is the calculation's, and may not hold in real contacts. The 25 electron barriers that were calculated at 0.6 eV or less, with 1.5 eV or more for holes, were 0.5 eV too low on average. About a fifth of the library was added after this comparison: most of its magnets, ordered alloys and semimetals, every crystal of over 24 atoms, and those with Pr, Nd or a noble gas. Eleven electron barriers with those metals, seven of them Cr's, were then 0.77 eV off, or 0.43 without Cr on BN, which was 2.2 eV too low. Three more were stopped unfinished.", "properties": {"electron barrier": {"bar": "missed, with an error in a change of substrate of 0.63 eV, against a bar of 0.40 and 1.31 for predicting no change", "least_change_taken_as_resolved": "0.65 eV"}, "hole barrier": {"bar": "missed, with an error in a change of substrate of 0.80 eV, against a bar of 0.40 and 1.71 for predicting no change", "least_change_taken_as_resolved": "0.8 eV"}}, "failed": {"a barrier's change between two metals on one substrate": "an error of 0.44 eV, against a bar of 0.40 and 0.38 for predicting no change", "work of separation": "an error in a change of 1.04 J/m², against a bar of 0.45 and 0.54 for predicting no change"}}, "known_limit": "Against measurements of liquid metals on crystals with a gap, this method's works of separation did worse than predicting no change. They are those of ideal, clean faces, and can be many times the measured ones, above all on diamond, SiC and nitrides. Our DFT code often warns that a k-mesh, which is shifted off Γ, lacks the crystal's symmetry. For 107 bulk crystals with that warning, the HSE06 gaps were within 0.1 eV of VASP's. Its effect on the slabs is untested.", "warnings": ["Nothing tests how far the two crystals would react in time, or whether this interface could be grown. Other faces, endings or oxygen contents can give very different values."], "substrate": {"formula": "Ba2SnO4", "space_group": "I4/mmm", "lattice_lengths_A": [4.144, 4.144, 13.277], "face": "(001)", "cells_in_the_ending": 1, "outer_planes_before_relaxing": "BaO, SnO₂ at 2.1 Å", "on_the_relaxed_bare_face": "each element's outermost atom lies at a depth of 0.0 Å for O, 0.1 Å for Ba and 2.0 Å for Sn", "hse06_gap_eV": 4.42, "r2scan_rvv10_gap_without_spin_orbit_coupling_eV": 3.47, "spin_orbit_coupling_included": true, "bare_ionisation_energy_eV": 4.86, "bare_electron_affinity_eV": 0.43}, "film": {"formula": "SrAg5", "space_group": "P6/mmm", "lattice_lengths_A": [5.697, 5.697, 4.548], "face": "(0001)", "cells_in_the_ending": 1, "outer_planes_before_relaxing": "Ag₃, SrAg₂ at 2.3 Å", "on_the_relaxed_bare_face": "each element's outermost atom lies at a depth of 0.0 Å for Ag and 2.1 Å for Sr", "note": "The lattice lengths are the unstrained crystal's, and the bare levels the strained film's.", "bare_work_function_eV": 4.15}, "fit": "3 cells of SrAg₅(0001) on 5 of Ba₂SnO₄(001), with [11-20] along [1-10], in 85.9 Å² and 159 atoms; the film is strained by +2.9% and −1.0% in the plane and −0.6% along its normal", "values": {"electron_barrier_eV": 1.61, "hole_barrier_eV": 2.81, "work_of_separation_J_per_m2": 0.61, "shortest_distance_across_A": 2.39, "interface_dipole_eV": 2.1}, "standard_errors": {"electron_barrier_eV": 0.14, "hole_barrier_eV": 0.14, "interface_dipole_eV": 0.12, "shortest_distance_across_A": 0.02}, "definitions": {"electron_barrier_eV": "The substrate's conduction edge less the Fermi level.", "hole_barrier_eV": "The Fermi level less the substrate's valence edge.", "work_of_separation_J_per_m2": "The energy to part the interface into two relaxed slabs, with the film still strained.", "shortest_distance_across_A": "The shortest distance between an atom of the substrate and one of the film.", "interface_dipole_eV": "How far joining raises the film's levels against the substrate's, from where a common vacuum level puts them.", "standard_errors": "Rough allowances for tied endings, a field in a slab, charge in r²SCAN's bands or a semimetal's gap on the k-mesh. They aren't statistical, and leave out the method's own error."}, "search": ["the learned potential PET-MAD, with D3's dispersion, relaxed 32 placings of 2 pairs of endings, and has a work of separation of 0.66 J/m² for this one", "Ba₂SnO₄ ends, before relaxing and in one cell of its face, in BaO, SnO₂ at 2.1 Å", "SrAg₅ ends, before relaxing and in one cell of its face, in Ag₃, SrAg₂ at 2.3 Å"], "other_endings": ["in the same DFT with SrAg₅ ending in SrAg₂, Ag₃ at 2.3 Å, which ranks 0.00 J/m² behind: electron barrier 1.33 eV, hole barrier 3.09 eV, dipole +1.86 eV and work of separation 0.61 J/m², with a bare work function of 3.63 eV for SrAg₅ and Sr–O nearest across (its joined cell's furthest atom, of Sr, moved 0.86 Å)", "another pair of endings ties with the first, in this ranking or in the potential's alone, so its values could have come first"], "bonding": "shortest distance across 2.39 Å (Ag–O, the film's atom first); contacts within 1.17 times their covalent radii and 0.7 Å of both atoms' shortest: Ag–O 1.2 per nm² at 2.39 Å, Ag–Ba 7.0 per nm² at 3.14–3.70 Å", "structure": {"cell_A": [[4.144, 4.144, 0.0], [-12.431, 8.288, 0.0], [0.0, 0.0, 44.8]], "symbols": "O Ba Sn O O Ba O O Ba Sn O O Ba O O Ba Sn O O Ba O O Ba Sn O O Ba O O Ba Sn O O Ba O O Ba Sn O O Ba O O Ba Sn O O Ba O O Ba Sn O O Ba O O Ba Sn O O Ba O O Ba Sn O O Ba O O Ba Sn O O Ba O O Ba Sn O O Ba O O Ba Sn O O Ba O O Ba Sn O O Ba O O Ba Sn O O Ba O Sr Ag Ag Ag Ag Ag Sr Ag Ag Ag Ag Ag Sr Ag Ag Ag Ag Ag Sr Ag Ag Ag Ag Ag Sr Ag Ag Ag Ag Ag Sr Ag Ag Ag Ag Ag Sr Ag Ag Ag Ag Ag Sr Ag Ag Ag Ag Ag Sr Ag Ag Ag Ag Ag", "substrate_atoms": 105, "positions_from_the_learned_potential_A": [[-8.29, 8.29, 6.76], [-6.22, 10.36, 6.86], [-8.29, 8.29, 8.8], [-6.22, 8.29, 8.8], [-8.29, 10.36, 8.8], [-6.22, 10.36, 10.74], [-8.29, 8.29, 10.87], [-6.22, 10.36, 13.36], [-8.29, 8.29, 13.49], [-6.22, 10.36, 15.43], [-8.29, 10.36, 15.43], [-6.22, 8.29, 15.43], [-8.29, 8.29, 17.38], [-6.22, 10.36, 17.5], [-8.25, 8.26, 20.0], [-6.2, 10.35, 20.09], [-8.28, 8.28, 22.05], [-6.2, 8.3, 22.12], [-8.3, 10.33, 22.05], [-6.25, 10.4, 23.96], [-8.31, 8.29, 24.14], [-4.15, 4.15, 6.76], [-2.07, 6.22, 6.86], [-4.15, 4.14, 8.8], [-2.07, 4.14, 8.8], [-4.15, 6.22, 8.8], [-2.08, 6.22, 10.74], [-4.14, 4.15, 10.87], [-2.07, 6.22, 13.36], [-4.14, 4.14, 13.49], [-2.07, 6.22, 15.43], [-4.14, 6.22, 15.43], [-2.07, 4.14, 15.43], [-4.14, 4.14, 17.38], [-2.07, 6.22, 17.5], [-4.12, 4.16, 20.05], [-2.07, 6.22, 20.13], [-4.14, 4.15, 22.12], [-2.07, 4.14, 22.17], [-4.12, 6.24, 22.16], [-2.04, 6.21, 24.02], [-4.19, 4.16, 24.21], [-4.15, 8.29, 6.76], [-6.22, 6.22, 6.86], [-4.15, 8.29, 8.8], [-2.07, 8.29, 8.8], [-8.29, 6.22, 8.8], [-6.22, 6.22, 10.74], [-4.14, 8.29, 10.87], [-6.22, 6.22, 13.36], [-4.14, 8.29, 13.49], [-6.22, 6.22, 15.43], [-8.29, 6.22, 15.43], [-6.22, 4.14, 15.43], [-4.14, 8.29, 17.38], [-6.22, 6.22, 17.5], [-4.13, 8.28, 20.04], [-6.19, 6.22, 20.11], [-4.12, 8.31, 22.1], [-6.2, 4.16, 22.12], [-8.26, 6.23, 22.09], [-6.17, 6.31, 24.02], [-4.12, 8.36, 24.19], [-0.0, 0.0, 6.76], [-10.36, 10.36, 6.86], [4.14, 4.14, 8.8], [-10.36, 8.29, 8.8], [-0.0, 2.07, 8.8], [2.07, 2.07, 10.74], [-0.0, 0.0, 10.87], [2.07, 2.07, 13.36], [0.0, 0.0, 13.49], [2.07, 2.07, 15.43], [0.0, 2.07, 15.43], [-10.36, 8.29, 15.43], [4.14, 4.14, 17.38], [2.07, 2.07, 17.5], [-8.3, 12.42, 20.0], [2.06, 2.06, 20.09], [-8.3, 12.41, 22.04], [-10.35, 8.27, 22.04], [-0.01, 2.06, 22.07], [-10.39, 10.28, 23.96], [-8.28, 12.39, 24.09], [-0.0, 4.15, 6.76], [-2.07, 2.07, 6.86], [-0.0, 4.14, 8.8], [2.07, 4.14, 8.8], [-0.0, 6.22, 8.8], [-2.08, 2.07, 10.74], [-0.0, 4.15, 10.87], [-2.07, 2.07, 13.36], [0.0, 4.14, 13.49], [-2.07, 2.07, 15.43], [0.0, 6.22, 15.43], [2.07, 4.14, 15.43], [-0.0, 4.14, 17.38], [-2.07, 2.07, 17.5], [-0.05, 4.16, 20.03], [-2.09, 2.08, 20.11], [-0.0, 4.13, 22.09], [2.06, 4.12, 22.05], [-0.0, 6.21, 22.14], [-2.07, 2.01, 24.0], [0.07, 4.09, 24.18], [-5.53, 7.38, 37.8], [-3.2, 5.05, 38.04], [-2.34, 8.34, 38.04], [-4.84, 4.62, 35.76], [-2.08, 3.93, 35.74], [-2.77, 6.69, 35.76], [-5.53, 7.38, 33.48], [-3.22, 5.08, 33.48], [-2.3, 8.3, 33.48], [-4.88, 4.63, 31.29], [-2.07, 3.93, 31.23], [-2.76, 6.71, 31.16], [-5.35, 7.59, 29.06], [-3.44, 4.96, 29.04], [-6.31, 4.52, 28.83], [-4.74, 4.38, 26.49], [-2.05, 3.94, 26.93], [-2.69, 6.62, 27.11], [-0.0, 6.0, 37.8], [2.33, 3.67, 38.04], [-0.95, 2.81, 38.04], [0.69, 3.24, 35.76], [-8.98, 10.83, 35.74], [-1.39, 1.16, 35.76], [-0.0, 6.0, 33.48], [2.3, 3.7, 33.48], [-0.92, 2.78, 33.48], [0.71, 3.25, 31.31], [-8.97, 10.83, 31.21], [-1.38, 1.16, 31.18], [0.0, 6.03, 29.05], [2.15, 3.53, 28.93], [-0.71, 2.89, 29.04], [0.65, 3.65, 26.53], [-8.8, 11.08, 26.73], [-1.27, 1.25, 27.01], [-11.05, 8.77, 37.8], [-8.72, 6.43, 38.04], [-7.86, 9.72, 38.04], [-6.22, 10.14, 35.76], [-7.6, 5.31, 35.74], [-8.29, 8.07, 35.76], [-11.05, 8.76, 33.48], [-8.75, 6.46, 33.48], [-7.83, 9.68, 33.48], [-6.21, 10.15, 31.13], [-7.6, 5.32, 31.19], [-8.29, 8.05, 31.25], [-11.12, 8.63, 29.05], [-8.35, 6.6, 28.81], [-8.08, 9.52, 28.93], [-6.2, 10.19, 27.11], [-3.76, 9.06, 26.44], [-8.32, 8.16, 26.45]], "relaxed_positions_A": [[-8.29, 8.29, 6.76], [-6.22, 10.36, 6.86], [-8.29, 8.29, 8.8], [-6.22, 8.29, 8.8], [-8.29, 10.36, 8.8], [-6.22, 10.36, 10.74], [-8.29, 8.29, 10.87], [-6.22, 10.36, 13.36], [-8.29, 8.29, 13.49], [-6.22, 10.36, 15.43], [-8.29, 10.36, 15.43], [-6.22, 8.29, 15.43], [-8.29, 8.29, 17.38], [-6.22, 10.36, 17.5], [-8.26, 8.27, 19.99], [-6.2, 10.35, 20.11], [-8.28, 8.28, 22.05], [-6.2, 8.3, 22.09], [-8.3, 10.34, 22.03], [-6.24, 10.39, 23.97], [-8.3, 8.28, 24.13], [-4.15, 4.15, 6.76], [-2.07, 6.22, 6.86], [-4.15, 4.14, 8.8], [-2.07, 4.14, 8.8], [-4.15, 6.22, 8.8], [-2.08, 6.22, 10.74], [-4.14, 4.15, 10.87], [-2.07, 6.22, 13.36], [-4.14, 4.14, 13.49], [-2.07, 6.22, 15.43], [-4.14, 6.22, 15.43], [-2.07, 4.14, 15.43], [-4.14, 4.14, 17.38], [-2.07, 6.22, 17.5], [-4.12, 4.16, 20.03], [-2.07, 6.22, 20.14], [-4.14, 4.15, 22.11], [-2.08, 4.14, 22.13], [-4.12, 6.23, 22.11], [-2.04, 6.21, 24.03], [-4.19, 4.16, 24.17], [-4.15, 8.29, 6.76], [-6.22, 6.22, 6.86], [-4.15, 8.29, 8.8], [-2.07, 8.29, 8.8], [-8.29, 6.22, 8.8], [-6.22, 6.22, 10.74], [-4.14, 8.29, 10.87], [-6.22, 6.22, 13.36], [-4.14, 8.29, 13.49], [-6.22, 6.22, 15.43], [-8.29, 6.22, 15.43], [-6.22, 4.14, 15.43], [-4.14, 8.29, 17.38], [-6.22, 6.22, 17.5], [-4.14, 8.28, 20.02], [-6.19, 6.22, 20.13], [-4.12, 8.31, 22.09], [-6.2, 4.16, 22.08], [-8.26, 6.23, 22.06], [-6.16, 6.31, 24.04], [-4.13, 8.34, 24.15], [-0.0, 0.0, 6.76], [-10.36, 10.36, 6.86], [4.14, 4.14, 8.8], [-10.36, 8.29, 8.8], [-0.0, 2.07, 8.8], [2.07, 2.07, 10.74], [-0.0, 0.0, 10.87], [2.07, 2.07, 13.36], [0.0, 0.0, 13.49], [2.07, 2.07, 15.43], [0.0, 2.07, 15.43], [-10.36, 8.29, 15.43], [4.14, 4.14, 17.38], [2.07, 2.07, 17.5], [-8.29, 12.42, 19.98], [2.06, 2.06, 20.11], [-8.3, 12.41, 22.04], [-10.35, 8.27, 22.03], [-0.02, 2.06, 22.03], [-10.4, 10.29, 23.99], [-8.28, 12.41, 24.06], [-0.0, 4.15, 6.76], [-2.07, 2.07, 6.86], [-0.0, 4.14, 8.8], [2.07, 4.14, 8.8], [-0.0, 6.22, 8.8], [-2.08, 2.07, 10.74], [-0.0, 4.15, 10.87], [-2.07, 2.07, 13.36], [0.0, 4.14, 13.49], [-2.07, 2.07, 15.43], [0.0, 6.22, 15.43], [2.07, 4.14, 15.43], [0.0, 4.14, 17.38], [-2.07, 2.07, 17.5], [-0.04, 4.16, 20.01], [-2.09, 2.08, 20.13], [-0.0, 4.13, 22.08], [2.06, 4.12, 22.02], [-0.0, 6.22, 22.1], [-2.07, 2.02, 24.01], [0.06, 4.09, 24.14], [-5.52, 7.39, 37.87], [-3.19, 5.06, 38.11], [-2.33, 8.35, 38.11], [-4.83, 4.63, 35.83], [-2.07, 3.93, 35.81], [-2.76, 6.69, 35.83], [-5.52, 7.39, 33.55], [-3.22, 5.08, 33.55], [-2.3, 8.31, 33.55], [-4.86, 4.63, 31.34], [-2.07, 3.94, 31.29], [-2.75, 6.72, 31.22], [-5.38, 7.55, 29.05], [-3.4, 4.99, 29.08], [-6.32, 4.45, 28.92], [-4.74, 4.4, 26.57], [-2.04, 3.95, 26.94], [-2.72, 6.64, 27.09], [0.0, 6.01, 37.87], [2.33, 3.67, 38.11], [-0.95, 2.82, 38.11], [0.69, 3.24, 35.83], [-8.98, 10.84, 35.81], [-1.38, 1.17, 35.83], [0.0, 6.0, 33.55], [2.31, 3.7, 33.55], [-0.92, 2.78, 33.55], [0.71, 3.25, 31.36], [-8.96, 10.84, 31.27], [-1.38, 1.17, 31.25], [-0.0, 6.03, 29.03], [2.18, 3.58, 29.02], [-0.74, 2.87, 29.09], [0.66, 3.57, 26.64], [-8.84, 11.03, 26.8], [-1.3, 1.24, 27.03], [-11.05, 8.77, 37.87], [-8.72, 6.44, 38.11], [-7.86, 9.73, 38.11], [-6.21, 10.15, 35.83], [-7.6, 5.31, 35.81], [-8.29, 8.07, 35.83], [-11.05, 8.77, 33.55], [-8.74, 6.46, 33.55], [-7.82, 9.69, 33.55], [-6.2, 10.15, 31.18], [-7.6, 5.32, 31.26], [-8.29, 8.06, 31.31], [-11.1, 8.65, 29.04], [-8.43, 6.6, 28.9], [-8.03, 9.53, 29.0], [-6.22, 10.17, 27.11], [-3.71, 9.14, 26.57], [-8.33, 8.14, 26.51]], "largest_force_eV_per_A": 0.036}, "run_times": ["structure search with the learned potential PET-MAD and D3 (159 atoms): 299 s on 16 vCPUs (AMD EPYC).", "r²SCAN+rVV10 potentials and edges of a bulk crystal in our DFT code (7 atoms): 5 s on 16 vCPUs (AMD EPYC).", "HSE06 band edges of a bulk crystal in our DFT code (7 atoms): 8 s on 16 vCPUs (Intel Xeon).", "r²SCAN+rVV10 relaxation of a slab in our DFT code (159 atoms): 4,629 s on 16 vCPUs (Intel Xeon).", "r²SCAN+rVV10 relaxation of a slab in our DFT code, 5 runs (54 to 159 atoms): 51 to 1,323 s each on 16 vCPUs (Intel Xeon).", "r²SCAN+rVV10 single point of a slab in our DFT code, 5 runs (54 to 159 atoms): 52 to 658 s each on 16 vCPUs (AMD EPYC, Intel Xeon)."]}